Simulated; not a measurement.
{"material": "I4mm BaSrTi₂O₆(100) [perovskite (110)] on R3c BiAlO₃(11-20)", "family": "junctions of semiconductors and insulators", "design": {"substrate": "BiAlO3", "film": "BaSrTi2O6", "fit": 1}, "method": "One abrupt interface between two stoichiometric slabs in vacuum, at 0 K, with the film strained to the substrate. Indices are on the axes of each space group's standard setting. Each crystal was relaxed beforehand in r²SCAN+rVV10 in VASP. The learned potential PET-MAD ranked its faces and endings, and with D3 chose the arrangement, and but for magnetic metals and some other magnets set the film's thinning and inner displacements and each slab's far face, which DFT holds as they are. r²SCAN+rVV10 in our DFT code (PAW, 480 eV, dipole correction) relaxed up to 6 Å on each side of the interface, and the same atoms of each slab alone, for up to three pairs of endings. The values are those of the pair with the highest work of separation less the cost of its two cuts, which is the potential's less what the bare slabs gain in DFT. Band edges are those of the unstrained bulk crystals in HSE06, plus any spin–orbit shift, lined up by the atoms' potentials in each slab's middle, and followed to the interface along any field there. The spin–orbit shifts of BiAlO₃ are HSE06's own, on that build. They're how far the whole zone's edges move, against the mean potential, when the coupling is turned on. The spin–orbit shifts of BaSrTi₂O₆ are from r²SCAN in VASP.", "check_against_measurements": {"summary": "The valence offsets were compared with published measurements on 103 pairs, whatever face was measured, and the conduction offsets on 40, many of them derived from measured gaps. They were 0.91 and 0.93 eV off (root mean square). Half of the valence offsets were within 0.38 eV, but 19 missed by over 1 eV, and the worst by 3.9 eV. Sorted afterwards, those with a face that is said to be made neutral by a partly filled plane, or with a warning of a field, did no better than predicting no change, and those with a gap of over 6 eV were about 1.2 eV off. The work and the dipole are unchecked. About a fifth of the library was added after this comparison: most of its magnets, ordered alloys and semimetals, every crystal of over 24 atoms, and those with Pr, Nd or a noble gas.", "properties": {"valence offset": {"bar": "missed, with a mean error in a change of 0.92 eV, against a bar of 0.35 and 1.76 for predicting no change", "least_change_taken_as_resolved": "0.95 eV"}, "conduction offset": {"bar": "missed, with a mean error in a change of 0.70 eV, against a bar of 0.35 and 1.42 for predicting no change", "least_change_taken_as_resolved": "0.95 eV"}}}, "known_limit": "Our DFT code often warns that a k-mesh, which is shifted off Γ, lacks the crystal's symmetry. For 107 bulk crystals with that warning, the HSE06 gaps were within 0.1 eV of VASP's. Its effect on the slabs is untested.", "warnings": ["BaSrTi₂O₆ is a small ordered cell, which stands for a crystal whose mixed atoms are usually disordered. Its gap and band edges may differ from a random one's by a few tenths of an eV.", "Nothing tests how far the two crystals would react in time, or whether this interface could be grown. Other faces, endings or oxygen contents can give very different values."], "caution": "Some of these results are doubtful; see the notes after them.", "substrate": {"formula": "BiAlO3", "space_group": "R3c", "lattice_lengths_A": [5.351, 5.351, 13.242], "face": "(11-20)", "cells_in_the_ending": 1, "outer_planes_before_relaxing": "O₂, Bi₂Al₂O at 1.4 Å, O at 1.7 Å, O₄ at 2.8 Å (the cut goes through a plane of O₄, and leaves it partly filled, with O₂)", "on_the_relaxed_bare_face": "each element's outermost atom lies at a depth of 0.0 Å for O, 0.8 Å for Bi and 1.4 Å for Al", "hse06_gap_eV": 3.56, "r2scan_rvv10_gap_without_spin_orbit_coupling_eV": 3.33, "spin_orbit_coupling_included": true, "bare_ionisation_energy_eV": null, "bare_electron_affinity_eV": null}, "film": {"formula": "BaSrTi2O6", "space_group": "I4mm", "lattice_lengths_A": [5.577, 5.577, 7.928], "face": "(100)", "cells_in_the_ending": 1, "outer_planes_before_relaxing": "O₂, BaSrTi₂O₂ at 1.4 Å, O₄ at 2.8 Å (the cut goes through a plane of O₄, and leaves it partly filled, with O₂)", "on_the_relaxed_bare_face": "each element's outermost atom lies at a depth of 0.0 Å for O, 0.8 Å for Ba, 1.2 Å for Ti and 1.3 Å for Sr", "note": "The lattice lengths are the unstrained crystal's, and the bare levels the strained film's.", "hse06_gap_eV": 3.31, "r2scan_rvv10_gap_without_spin_orbit_coupling_eV": 2.23, "spin_orbit_coupling_included": true, "bare_ionisation_energy_eV": 7.21, "bare_electron_affinity_eV": 3.9}, "fit": "1 cell of BaSrTi₂O₆(100) on 1 of BiAlO₃(11-20), with [010] along [1-10-1], in 40.9 Å² and 140 atoms; the film is strained by −3.2% and −4.4% in the plane and +2.4% along its normal", "values": {"valence_offset_eV": -0.12, "conduction_offset_eV": -0.37, "work_of_separation_J_per_m2": null, "shortest_distance_across_A": 1.86, "interface_dipole_eV": null, "alignment": "between types I and II, as the two valence edges are nearly level"}, "standard_errors": {"work_of_separation_J_per_m2": null, "valence_offset_eV": 0.04, "conduction_offset_eV": 0.04, "interface_dipole_eV": null}, "definitions": {"valence_offset_eV": "The film's valence edge less the substrate's.", "conduction_offset_eV": "The film's conduction edge less the substrate's.", "work_of_separation_J_per_m2": "The energy to part the interface into two relaxed slabs, with the film still strained.", "shortest_distance_across_A": "The shortest distance between an atom of the substrate and one of the film.", "interface_dipole_eV": "How far joining raises the film's levels against the substrate's, from where a common vacuum level puts them.", "standard_errors": "Rough allowances for tied endings, a field in a slab, charge in r²SCAN's bands or a semimetal's gap on the k-mesh. They aren't statistical, and leave out the method's own error."}, "search": ["BiAlO₃ ends, before relaxing and in one cell of its face, in O₂, Bi₂Al₂O at 1.4 Å, O at 1.7 Å, O₄ at 2.8 Å (the cut goes through a plane of O₄, and leaves it partly filled, with O₂)", "BaSrTi₂O₆ ends, before relaxing and in one cell of its face, in O₂, BaSrTi₂O₂ at 1.4 Å, O₄ at 2.8 Å (the cut goes through a plane of O₄, and leaves it partly filled, with O₂)", "BaSrTi₂O₆'s indices are on its ordered cell's axes, and its (100) is the (110) face of its parent perovskite"], "other_endings": null, "bonding": "shortest distance across 1.86 Å (O–Al, the film's atom first); contacts within 1.17 times their covalent radii and 0.7 Å of both atoms' shortest: O–Al 4.9 per nm² at 1.86–1.93 Å, Ti–O 4.9 per nm² at 1.95–1.99 Å, O–Bi 2.4 per nm² at 2.33 Å, Ba–O 2.4 per nm² at 2.67 Å", "structure": {"cell_A": [[5.388, 0.0, 0.0], [0.073, 7.593, 0.0], [0.0, 0.0, 51.84]], "symbols": "O O O Bi Bi Al Al O O O O O O Bi Bi Al Al O O O O O O Bi Bi Al Al O O O O O O Bi Bi Al Al O O O O O O Bi Bi Al Al O O O O O O Bi Bi Al Al O O O O O O Bi Bi Al Al O O O O O Ba Sr Ti Ti O O O O O O Ba Sr Ti Ti O O O O O O Ba Sr Ti Ti O O O O O O Ba Sr Ti Ti O O O O O O Ba Sr Ti Ti O O O O O O Ba Sr Ti Ti O O O O O O Ba Sr Ti Ti O O O O", "substrate_atoms": 70, "positions_from_the_learned_potential_A": [[1.52, 5.85, 6.91], [2.09, 2.39, 6.73], [3.32, 0.11, 7.59], [0.17, 0.0, 7.97], [0.89, 3.89, 7.52], [2.9, 6.04, 8.17], [3.02, 1.84, 8.12], [2.83, 4.23, 8.43], [4.53, 1.93, 9.11], [1.7, 6.45, 9.44], [4.52, 6.17, 9.23], [1.82, 1.91, 9.48], [0.56, 4.07, 10.43], [2.76, 3.93, 10.73], [2.68, 0.22, 10.87], [0.26, 2.15, 10.6], [0.34, 5.93, 10.68], [0.4, 0.29, 11.03], [1.91, 5.86, 11.92], [4.4, 2.4, 11.98], [1.73, 2.33, 12.08], [4.62, 5.86, 12.2], [3.15, 0.26, 13.18], [0.06, 0.04, 13.39], [0.1, 3.84, 13.39], [3.06, 5.91, 13.39], [3.02, 2.12, 13.39], [3.19, 4.06, 13.6], [4.58, 2.07, 14.58], [1.71, 6.17, 14.66], [4.41, 6.17, 14.79], [1.89, 2.07, 14.88], [0.5, 4.06, 15.85], [2.79, 3.84, 16.07], [2.76, 0.04, 16.07], [0.33, 2.12, 16.07], [0.37, 5.91, 16.07], [0.46, 0.26, 16.28], [1.92, 5.86, 17.25], [4.37, 2.37, 17.34], [1.68, 2.37, 17.47], [4.62, 5.86, 17.55], [3.15, 0.26, 18.53], [0.06, 0.04, 18.74], [0.1, 3.84, 18.74], [3.06, 5.91, 18.74], [3.02, 2.12, 18.74], [3.19, 4.06, 18.96], [4.58, 2.07, 19.95], [1.72, 6.17, 20.02], [4.42, 6.16, 20.15], [1.88, 2.07, 20.21], [0.51, 4.06, 21.26], [2.8, 3.85, 21.44], [2.76, 0.06, 21.41], [0.35, 2.1, 21.4], [0.39, 5.92, 21.4], [0.47, 0.25, 21.64], [1.95, 5.88, 22.59], [4.44, 2.32, 22.73], [1.72, 2.34, 22.78], [4.67, 5.86, 22.91], [3.17, 0.25, 23.86], [0.05, 0.07, 24.08], [0.07, 3.88, 24.0], [3.05, 5.93, 24.1], [3.0, 2.12, 24.1], [3.22, 4.05, 24.17], [1.72, 6.09, 25.39], [4.46, 2.04, 25.36], [4.23, 1.97, 45.11], [1.93, 6.13, 45.11], [3.09, 4.05, 44.27], [3.05, 0.26, 43.84], [0.66, 5.95, 43.91], [0.12, 2.15, 43.91], [0.39, 4.05, 44.22], [0.36, 0.26, 43.85], [1.68, 5.82, 42.42], [4.34, 5.89, 42.64], [4.5, 2.28, 42.42], [1.83, 2.22, 42.64], [0.35, 0.25, 41.08], [0.39, 4.05, 41.04], [3.01, 2.18, 41.13], [3.16, 5.92, 41.13], [3.05, 0.26, 41.18], [3.09, 4.05, 41.03], [4.42, 2.15, 39.68], [1.72, 2.16, 39.68], [1.76, 5.95, 39.68], [4.45, 5.95, 39.68], [3.09, 4.04, 38.25], [3.05, 0.24, 38.25], [0.41, 5.93, 38.25], [0.38, 2.13, 38.25], [0.39, 4.06, 38.25], [0.36, 0.26, 38.25], [1.76, 5.95, 36.82], [4.45, 5.95, 36.82], [4.42, 2.15, 36.82], [1.72, 2.16, 36.82], [0.36, 0.24, 35.4], [0.39, 4.04, 35.4], [3.07, 2.14, 35.4], [3.11, 5.93, 35.4], [3.05, 0.26, 35.39], [3.09, 4.06, 35.4], [4.42, 2.15, 33.97], [1.72, 2.16, 33.97], [1.76, 5.95, 33.97], [4.45, 5.95, 33.97], [3.09, 4.04, 32.54], [3.05, 0.24, 32.54], [0.41, 5.93, 32.54], [0.38, 2.13, 32.54], [0.39, 4.06, 32.54], [0.36, 0.26, 32.54], [1.75, 5.96, 31.12], [4.44, 5.97, 31.13], [4.41, 2.14, 31.12], [1.72, 2.13, 31.13], [0.36, 0.25, 29.7], [0.4, 4.04, 29.71], [3.08, 2.16, 29.68], [3.12, 5.94, 29.69], [3.04, 0.25, 29.63], [3.07, 4.05, 29.74], [4.4, 2.2, 28.27], [1.69, 2.22, 28.29], [1.75, 5.9, 28.25], [4.47, 5.88, 28.3], [3.09, 4.04, 26.85], [3.06, 0.25, 26.91], [0.44, 5.94, 26.82], [0.44, 2.11, 26.8], [0.37, 4.05, 26.7], [0.33, 0.26, 26.96], [4.4, 6.14, 25.47], [1.79, 2.02, 25.5]], "relaxed_positions_A": [[1.52, 5.85, 6.91], [2.09, 2.39, 6.73], [3.32, 0.11, 7.59], [0.17, 0.0, 7.97], [0.89, 3.89, 7.52], [2.9, 6.04, 8.17], [3.02, 1.84, 8.12], [2.83, 4.23, 8.43], [4.53, 1.93, 9.11], [1.7, 6.45, 9.44], [4.52, 6.17, 9.23], [1.82, 1.91, 9.48], [0.56, 4.07, 10.43], [2.76, 3.93, 10.73], [2.68, 0.22, 10.87], [0.26, 2.15, 10.6], [0.34, 5.93, 10.68], [0.4, 0.29, 11.03], [1.91, 5.86, 11.92], [4.4, 2.4, 11.98], [1.73, 2.33, 12.08], [4.62, 5.86, 12.2], [3.15, 0.26, 13.18], [0.06, 0.04, 13.39], [0.1, 3.84, 13.39], [3.06, 5.91, 13.39], [3.02, 2.12, 13.39], [3.19, 4.06, 13.6], [4.58, 2.07, 14.58], [1.71, 6.17, 14.66], [4.41, 6.17, 14.79], [1.89, 2.07, 14.88], [0.5, 4.06, 15.85], [2.79, 3.84, 16.07], [2.76, 0.04, 16.07], [0.33, 2.12, 16.07], [0.37, 5.91, 16.07], [0.46, 0.26, 16.28], [1.92, 5.86, 17.25], [4.37, 2.37, 17.34], [1.68, 2.37, 17.47], [4.62, 5.86, 17.55], [3.15, 0.26, 18.53], [0.06, 0.04, 18.74], [0.1, 3.84, 18.74], [3.06, 5.91, 18.74], [3.02, 2.12, 18.74], [3.19, 4.06, 18.96], [4.59, 2.07, 19.94], [1.71, 6.17, 20.01], [4.42, 6.17, 20.15], [1.88, 2.07, 20.22], [0.52, 4.06, 21.24], [2.79, 3.84, 21.45], [2.76, 0.06, 21.42], [0.35, 2.1, 21.41], [0.38, 5.92, 21.41], [0.48, 0.25, 21.64], [1.96, 5.87, 22.59], [4.43, 2.34, 22.73], [1.72, 2.36, 22.78], [4.67, 5.85, 22.92], [3.15, 0.25, 23.86], [0.05, 0.06, 24.11], [0.06, 3.88, 24.02], [3.03, 5.93, 24.11], [2.99, 2.11, 24.12], [3.22, 4.06, 24.2], [1.69, 6.09, 25.39], [4.44, 2.03, 25.37], [4.22, 1.97, 45.14], [1.92, 6.13, 45.14], [3.07, 4.06, 44.3], [3.03, 0.26, 43.87], [0.64, 5.95, 43.94], [0.11, 2.15, 43.94], [0.37, 4.05, 44.25], [0.34, 0.26, 43.88], [1.66, 5.82, 42.45], [4.33, 5.89, 42.67], [4.48, 2.28, 42.45], [1.81, 2.22, 42.67], [0.34, 0.25, 41.11], [0.38, 4.05, 41.07], [2.99, 2.18, 41.16], [3.14, 5.92, 41.16], [3.03, 0.26, 41.21], [3.07, 4.05, 41.06], [4.4, 2.16, 39.71], [1.71, 2.16, 39.71], [1.74, 5.95, 39.71], [4.44, 5.95, 39.71], [3.07, 4.04, 38.28], [3.03, 0.24, 38.28], [0.4, 5.94, 38.28], [0.36, 2.14, 38.28], [0.38, 4.06, 38.28], [0.34, 0.26, 38.28], [1.74, 5.95, 36.85], [4.44, 5.96, 36.85], [4.4, 2.15, 36.85], [1.71, 2.16, 36.85], [0.34, 0.25, 35.43], [0.38, 4.04, 35.43], [3.05, 2.14, 35.43], [3.09, 5.93, 35.43], [3.03, 0.26, 35.42], [3.08, 4.06, 35.43], [4.4, 2.16, 34.0], [1.71, 2.16, 34.0], [1.74, 5.95, 34.0], [4.44, 5.95, 34.0], [3.07, 4.04, 32.57], [3.03, 0.24, 32.57], [0.4, 5.94, 32.57], [0.36, 2.14, 32.57], [0.38, 4.06, 32.57], [0.34, 0.26, 32.57], [1.73, 5.96, 31.14], [4.42, 5.97, 31.15], [4.39, 2.14, 31.14], [1.71, 2.14, 31.16], [0.34, 0.26, 29.72], [0.38, 4.04, 29.73], [3.07, 2.16, 29.71], [3.11, 5.94, 29.72], [3.02, 0.25, 29.65], [3.05, 4.05, 29.76], [4.38, 2.2, 28.29], [1.67, 2.22, 28.31], [1.73, 5.9, 28.27], [4.45, 5.88, 28.32], [3.06, 4.05, 26.86], [3.03, 0.25, 26.93], [0.42, 5.94, 26.86], [0.41, 2.12, 26.83], [0.34, 4.05, 26.7], [0.32, 0.26, 26.98], [4.37, 6.16, 25.49], [1.77, 2.02, 25.52]], "largest_force_eV_per_A": 0.036}, "notes_on_the_results": {"warnings": ["BiAlO₃'s bare levels, and so the dipole, are those of its partly filled plane, and may be far from a real surface's. So may the line-up, where the crystals hardly bond.", "In the slab of BaSrTi₂O₆, the elements' potentials have shifted from the bulk's by amounts that differ by 0.34 eV, and their mean places its edges.", "BaSrTi₂O₆'s bare levels, and so the dipole, are those of its partly filled plane, and may be far from a real surface's. So may the line-up, where the crystals hardly bond.", "The joined cell has rearranged, moving an atom of O in BiAlO₃ by 2.6 Å, and another search could end elsewhere.", "The comparison with measurements had no search of the whole zone, and took every spin–orbit shift from r²SCAN, so it doesn't test how the edges of BiAlO₃ are found here.", "Another pair of endings ties with the first, in this ranking or in the potential's alone, so its values could have come first."], "why_null": "Values of bare_ionisation_energy_eV, bare_electron_affinity_eV, work_of_separation_J_per_m2, interface_dipole_eV and other_endings that aren't known to be sound are left out."}, "run_times": ["structure search with the learned potential PET-MAD and D3 (140 atoms): 469 s on 16 vCPUs (AMD EPYC).", "r²SCAN+rVV10 potentials and edges of a bulk crystal in our DFT code, 2 runs (10 atoms): 5 to 10 s each on 16 vCPUs (AMD EPYC).", "HSE06 band edges of a bulk crystal in our DFT code, 2 runs (10 atoms): 10 to 11 s each on 16 vCPUs (AMD EPYC).", "r²SCAN+rVV10 relaxation of a slab in our DFT code, 7 runs (70 to 140 atoms): 54 to 557 s each on 16 vCPUs (AMD EPYC, Intel Xeon).", "r²SCAN+rVV10 single point of a slab in our DFT code, 7 runs (70 to 140 atoms): 29 to 246 s each on 16 vCPUs (AMD EPYC, Intel Xeon).", "HSE06 band edges of BiAlO₃, at listed points and over the zone, in our DFT code (10 atoms): 27 s on 16 vCPUs (AMD EPYC).", "HSE06 band edges of BiAlO₃ over the zone, without and with spin–orbit coupling, each started from r²SCAN, in our DFT code (10 atoms): 549 s on 16 vCPUs (Intel Xeon).", "HSE06 band edges of BaSrTi₂O₆, at listed points and over the zone, in our DFT code (10 atoms): 16 s on 16 vCPUs (AMD EPYC)."]}